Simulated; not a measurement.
{"formula": "Tl2Sb2OF10", "space_group": "P2/c", "property": "Bader charges", "method": {"name": "r²SCAN, with Bader's analysis of the density", "program": "our DFT code", "known_error": "In our tests on over 100 crystals, our DFT code's and VASP's mean charges of an element differed by 0.01 e in the median, and by about 0.3 e at most, in perchlorates, where our DFT code's match a calculation with all the electrons."}, "notes": ["A Bader charge is not an oxidation state: in a salt it's usually smaller, and in an alloy it also counts how the atoms share the space.", "Our own script averages the atoms' charges, and gives any maximum of the density on a bond between two like atoms of a non-metal or metalloid to those atoms.", "The values leave out spin–orbit coupling.", "The remaining notes are on the crystal's structure and ground state.", "The gap of a halide in r²SCAN is typically 25 to 35% too narrow, by our tests."], "values": {"mean_charges_e": {"Tl": 0.94, "Sb": 3.35, "O": -1.25, "F": -0.73}, "mean_basin_volumes_Å3": {"Tl": 29.5, "Sb": 8.3, "O": 15.0, "F": 15.2}}, "structure": {"cell": {"a": 7.236, "b": 5.117, "c": 13.301, "beta": 100.45}, "sites": [["Tl", "4g", 0.2611, 0.0845, 0.0954], ["Sb", "4g", 0.2133, 0.4791, 0.8373], ["O", "2e", 0, 0.3642, 0.25], ["F", "4g", 0.0784, 0.1743, 0.864], ["F", "4g", 0.1506, 0.363, 0.4568], ["F", "4g", 0.2957, 0.3287, 0.7217], ["F", "4g", 0.3618, 0.221, 0.3204], ["F", "4g", 0.4266, 0.3241, 0.9211]], "relaxed_in": "r²SCAN", "starting_structure": "a guess, made by putting other elements into another crystal's structure, and relaxing or resizing it with learned potentials"}, "ground_state": {"method": "r²SCAN", "program": "our DFT code", "energy_above_hull_meV_per_atom": 0, "magnetic_order": "none"}, "run_times": {"this_property": ["Our DFT code, r²SCAN single point with Bader charges (30 atoms, 80 k-points): 18 s on 16 vCPUs (Intel Xeon)."]}}